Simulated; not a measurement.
{"material": "P6₃/mmc WS₂(0001) on I4₁/amd Mg₂NF(101)", "family": "junctions of semiconductors and insulators", "design": {"substrate": "Mg2NF", "film": "WS2", "fit": 1}, "method": "One abrupt interface between two stoichiometric slabs in vacuum, at 0 K, with the film strained to the substrate. Indices are on the axes of each space group's standard setting. Each crystal was relaxed beforehand in r²SCAN+rVV10 in VASP. The learned potential PET-MAD ranked its faces and endings, and with D3 chose the arrangement, and but for magnetic metals and some other magnets set the film's thinning and inner displacements and each slab's far face, which DFT holds as they are. r²SCAN+rVV10 in our DFT code (PAW, 480 eV, dipole correction) relaxed up to 6 Å on each side of the interface, and the same atoms of each slab alone, for up to three pairs of endings. The values are those of the pair with the highest work of separation less the cost of its two cuts, which is the potential's less what the bare slabs gain in DFT. Band edges are those of the unstrained bulk crystals in HSE06, plus any spin–orbit shift from r²SCAN in VASP, lined up by the atoms' potentials in each slab's middle, and followed to the interface along any field there.", "check_against_measurements": {"summary": "The valence offsets were compared with published measurements on 103 pairs, whatever face was measured, and the conduction offsets on 40, many of them derived from measured gaps. They were 0.91 and 0.93 eV off (root mean square). Half of the valence offsets were within 0.38 eV, but 19 missed by over 1 eV, and the worst by 3.9 eV. Sorted afterwards, those with a face that is said to be made neutral by a partly filled plane, or with a warning of a field, did no better than predicting no change, and those with a gap of over 6 eV were about 1.2 eV off. The work and the dipole are unchecked. About a fifth of the library was added after this comparison: most of its magnets, ordered alloys and semimetals, every crystal of over 24 atoms, and those with Pr, Nd or a noble gas.", "properties": {"valence offset": {"bar": "missed, with a mean error in a change of 0.92 eV, against a bar of 0.35 and 1.76 for predicting no change", "least_change_taken_as_resolved": "0.95 eV"}, "conduction offset": {"bar": "missed, with a mean error in a change of 0.70 eV, against a bar of 0.35 and 1.42 for predicting no change", "least_change_taken_as_resolved": "0.95 eV"}}}, "known_limit": "Our DFT code often warns that a k-mesh, which is shifted off Γ, lacks the crystal's symmetry. For 107 bulk crystals with that warning, the HSE06 gaps were within 0.1 eV of VASP's. Its effect on the slabs is untested.", "warnings": ["Nothing tests how far the two crystals would react in time, or whether this interface could be grown. Other faces, endings or oxygen contents can give very different values."], "substrate": {"formula": "Mg2NF", "space_group": "I4_1/amd", "lattice_lengths_A": [4.156, 4.156, 9.986], "face": "(101)", "cells_in_the_ending": 1, "outer_planes_before_relaxing": "MgF, MgN at 1.0 Å, MgN at 1.8 Å, MgF at 2.8 Å", "on_the_relaxed_bare_face": "each element's outermost atom lies at a depth of 0.0 Å for F, 0.3 Å for Mg and 1.1 Å for N", "hse06_gap_eV": 3.67, "r2scan_rvv10_gap_without_spin_orbit_coupling_eV": 2.93, "spin_orbit_coupling_included": false, "bare_ionisation_energy_eV": 4.45, "bare_electron_affinity_eV": 0.78}, "film": {"formula": "WS2", "space_group": "P6_3/mmc", "lattice_lengths_A": [3.167, 3.167, 12.419], "face": "(0001)", "cells_in_the_ending": 1, "outer_planes_before_relaxing": "S, W at 1.6 Å", "on_the_relaxed_bare_face": "each element's outermost atom lies at a depth of 0.0 Å for S and 1.6 Å for W", "note": "The lattice lengths are the unstrained crystal's, and the bare levels the strained film's.", "hse06_gap_eV": 1.5, "r2scan_rvv10_gap_without_spin_orbit_coupling_eV": 1.11, "spin_orbit_coupling_included": true, "bare_ionisation_energy_eV": 5.37, "bare_electron_affinity_eV": 3.87}, "fit": "8 cells of WS₂(0001) on 3 of Mg₂NF(101), with [5-1-40] along [1-3-1], in 67.4 Å² and 216 atoms; the film is strained by −1.4% and −1.6% in the plane and +1.3% along its normal", "values": {"valence_offset_eV": -0.38, "conduction_offset_eV": -2.55, "work_of_separation_J_per_m2": 0.39, "shortest_distance_across_A": 2.89, "interface_dipole_eV": 0.54, "alignment": "staggered (type II), with the lower conduction edge in WS₂ and the higher valence edge in Mg₂NF"}, "standard_errors": {}, "definitions": {"valence_offset_eV": "The film's valence edge less the substrate's.", "conduction_offset_eV": "The film's conduction edge less the substrate's.", "work_of_separation_J_per_m2": "The energy to part the interface into two relaxed slabs, with the film still strained.", "shortest_distance_across_A": "The shortest distance between an atom of the substrate and one of the film.", "interface_dipole_eV": "How far joining raises the film's levels against the substrate's, from where a common vacuum level puts them."}, "search": ["the learned potential PET-MAD, with D3's dispersion, relaxed 32 placings, and has a work of separation of 0.65 J/m² for this one", "Mg₂NF ends, before relaxing and in one cell of its face, in MgF, MgN at 1.0 Å, MgN at 1.8 Å, MgF at 2.8 Å", "WS₂ ends, before relaxing and in one cell of its face, in S, W at 1.6 Å"], "other_endings": [], "bonding": "shortest distance across 2.89 Å (S–F, the film's atom first); contacts within 1.17 times their covalent radii and 0.7 Å of both atoms' shortest: none", "structure": {"cell_A": [[6.234, 5.408, 0.0], [-6.234, 5.408, 0.0], [0.0, 0.0, 56.0]], "symbols": "F Mg N Mg Mg N Mg F F Mg N Mg Mg N Mg F F Mg N Mg Mg N Mg F F Mg N Mg Mg N Mg F F Mg N Mg Mg N Mg F F Mg N Mg Mg N Mg F F Mg N Mg Mg N Mg F F Mg N Mg Mg N Mg F F Mg N Mg Mg N Mg F F Mg N Mg Mg N Mg F F Mg N Mg Mg N Mg F F Mg N Mg Mg N Mg F F Mg N Mg Mg N Mg F F Mg N Mg Mg N Mg F F Mg N Mg Mg N Mg F S W S S W S S W S S W S S W S S W S S W S S W S S W S S W S S W S S W S S W S S W S S W S S W S S W S S W S S W S S W S S W S S W S S W S S W S S W S S W S S W S S W S S W S S W S S W S S W S", "substrate_atoms": 120, "positions_from_the_learned_potential_A": [[-0.0, 5.62, 6.76], [2.07, 5.4, 7.04], [-0.0, 8.98, 7.81], [2.07, 8.7, 7.89], [-0.0, 7.02, 8.44], [2.07, 6.67, 8.66], [-0.0, 10.12, 9.59], [-4.16, 4.35, 9.73], [-0.0, 7.5, 10.63], [2.08, 7.19, 10.75], [-0.0, 10.64, 11.61], [-4.16, 4.89, 11.75], [-0.0, 8.67, 12.41], [2.08, 8.33, 12.55], [2.08, 6.37, 13.37], [-0.0, 6.03, 13.51], [-0.0, 9.13, 14.47], [2.08, 8.79, 14.61], [2.08, 6.82, 15.43], [0.0, 6.48, 15.57], [-0.0, 10.27, 16.25], [-4.16, 4.52, 16.39], [2.08, 7.96, 17.21], [-0.0, 7.62, 17.35], [-0.0, 10.73, 18.31], [-4.16, 4.98, 18.45], [2.08, 8.42, 19.27], [0.0, 8.08, 19.41], [2.08, 6.45, 20.09], [0.0, 6.12, 20.21], [-4.16, 4.15, 21.09], [0.0, 9.27, 21.15], [2.08, 7.01, 22.06], [0.0, 6.62, 22.26], [-4.16, 4.68, 23.15], [0.0, 9.75, 23.39], [2.08, 8.05, 23.94], [0.0, 7.78, 23.99], [0.0, 5.95, 24.83], [-2.08, 5.79, 24.85], [-4.16, 5.62, 6.76], [-2.08, 5.4, 7.04], [2.07, 3.57, 7.81], [-2.08, 8.7, 7.89], [-4.16, 7.02, 8.44], [-2.08, 6.67, 8.66], [2.08, 4.71, 9.59], [4.15, 4.35, 9.73], [2.08, 2.09, 10.63], [-2.08, 7.19, 10.75], [2.08, 5.23, 11.61], [4.16, 4.89, 11.75], [2.08, 3.26, 12.41], [-2.08, 8.33, 12.55], [-2.08, 6.37, 13.37], [-4.16, 6.03, 13.51], [2.08, 3.72, 14.47], [-2.08, 8.79, 14.61], [-2.08, 6.82, 15.43], [-4.16, 6.48, 15.57], [2.08, 4.86, 16.25], [4.16, 4.52, 16.39], [-2.08, 7.96, 17.21], [2.08, 2.21, 17.35], [2.08, 5.32, 18.31], [4.16, 4.98, 18.45], [-2.08, 8.42, 19.27], [2.08, 2.67, 19.41], [-2.08, 6.45, 20.09], [-4.16, 6.12, 20.21], [4.16, 4.15, 21.09], [2.08, 3.88, 21.15], [-2.07, 7.01, 22.07], [-4.15, 6.63, 22.25], [4.17, 4.68, 23.15], [2.09, 4.34, 23.37], [-2.07, 8.05, 23.94], [2.09, 2.39, 23.97], [-4.15, 5.98, 24.82], [0.0, 0.44, 24.85], [4.15, 5.62, 6.76], [-0.0, 10.81, 7.04], [-2.08, 3.57, 7.81], [-0.0, 3.29, 7.89], [4.15, 7.02, 8.44], [-0.0, 1.27, 8.66], [-2.08, 4.71, 9.59], [-0.0, 4.35, 9.73], [-2.08, 2.09, 10.63], [-0.0, 1.78, 10.75], [-2.08, 5.23, 11.61], [-0.0, 4.89, 11.75], [-2.08, 3.26, 12.41], [-0.0, 2.92, 12.55], [-0.0, 0.96, 13.37], [4.16, 6.03, 13.51], [-2.08, 3.72, 14.47], [0.0, 3.38, 14.61], [-0.0, 1.42, 15.43], [4.16, 6.48, 15.57], [-2.08, 4.86, 16.25], [-0.0, 4.52, 16.39], [-0.0, 2.56, 17.21], [-2.08, 2.21, 17.35], [-2.08, 5.32, 18.31], [0.0, 4.98, 18.45], [-0.0, 3.01, 19.27], [-2.08, 2.67, 19.41], [0.0, 1.04, 20.09], [4.16, 6.12, 20.21], [0.0, 4.15, 21.08], [-2.08, 3.88, 21.15], [0.0, 1.62, 22.06], [4.16, 6.63, 22.25], [0.0, 4.68, 23.14], [-2.08, 4.34, 23.37], [0.0, 2.65, 23.93], [-2.08, 2.39, 23.97], [4.16, 5.98, 24.82], [2.09, 5.79, 24.84], [1.56, 8.73, 49.24], [-3.12, 4.22, 47.67], [1.56, 8.73, 46.09], [-3.12, 4.23, 43.03], [1.55, 8.73, 41.46], [-3.12, 4.23, 39.88], [1.55, 8.73, 36.74], [-3.12, 4.23, 35.16], [1.55, 8.73, 33.58], [-3.11, 4.27, 30.53], [1.55, 8.79, 28.97], [-3.15, 4.28, 27.36], [-3.12, 6.02, 49.24], [-1.56, 6.93, 47.67], [-3.12, 6.02, 46.09], [-1.56, 6.93, 43.03], [-3.12, 6.03, 41.46], [-1.56, 6.93, 39.88], [-3.12, 6.03, 36.74], [-1.56, 6.93, 35.16], [-3.12, 6.03, 33.58], [-1.57, 6.97, 30.54], [-3.12, 6.07, 28.96], [-1.56, 7.0, 27.4], [-1.56, 8.73, 49.24], [-0.0, 9.63, 47.67], [-1.56, 8.73, 46.09], [-0.0, 9.64, 43.03], [-1.56, 8.73, 41.46], [-0.0, 9.64, 39.88], [-1.56, 8.73, 36.74], [-0.0, 9.64, 35.16], [-1.56, 8.73, 33.58], [-0.01, 9.69, 30.55], [-1.57, 8.79, 28.97], [-0.01, 9.67, 27.4], [0.0, 0.62, 49.24], [1.56, 1.52, 47.67], [0.0, 0.62, 46.09], [1.56, 1.52, 43.03], [-0.0, 0.62, 41.46], [1.56, 1.52, 39.88], [-0.0, 0.62, 36.74], [1.55, 1.52, 35.16], [-0.0, 0.62, 33.58], [1.55, 1.58, 30.52], [-0.01, 0.66, 28.96], [1.56, 1.54, 27.38], [1.56, 3.32, 49.24], [3.12, 4.22, 47.67], [1.56, 3.32, 46.09], [3.11, 4.23, 43.03], [1.55, 3.32, 41.46], [3.11, 4.23, 39.88], [1.55, 3.32, 36.74], [3.11, 4.23, 35.16], [1.55, 3.33, 33.58], [3.09, 4.27, 30.53], [1.55, 3.38, 28.92], [3.13, 4.28, 27.37], [3.12, 6.02, 49.24], [-1.56, 1.52, 47.67], [3.12, 6.02, 46.09], [-1.56, 1.52, 43.03], [3.11, 6.03, 41.46], [-1.56, 1.52, 39.88], [3.11, 6.03, 36.74], [-1.56, 1.52, 35.16], [3.11, 6.03, 33.58], [-1.57, 1.58, 30.52], [3.1, 6.07, 28.96], [-1.57, 1.54, 27.38], [-1.56, 3.32, 49.24], [-0.0, 4.22, 47.67], [-1.56, 3.32, 46.09], [-0.0, 4.23, 43.03], [-1.56, 3.32, 41.46], [-0.0, 4.23, 39.88], [-1.56, 3.32, 36.74], [-0.0, 4.23, 35.16], [-1.56, 3.33, 33.58], [-0.01, 4.26, 30.5], [-1.57, 3.38, 28.92], [-0.01, 4.29, 27.33], [0.0, 6.02, 49.24], [1.56, 6.93, 47.67], [0.0, 6.02, 46.09], [1.56, 6.93, 43.03], [-0.0, 6.03, 41.46], [1.56, 6.93, 39.88], [-0.0, 6.03, 36.74], [1.55, 6.93, 35.16], [-0.0, 6.03, 33.58], [1.55, 6.97, 30.54], [-0.01, 6.08, 28.96], [1.55, 7.0, 27.4]], "relaxed_positions_A": [[-0.0, 5.62, 6.76], [2.07, 5.4, 7.04], [-0.0, 8.98, 7.81], [2.07, 8.7, 7.89], [-0.0, 7.02, 8.44], [2.07, 6.67, 8.66], [-0.0, 10.12, 9.59], [-4.16, 4.35, 9.73], [-0.0, 7.5, 10.63], [2.08, 7.19, 10.75], [-0.0, 10.64, 11.61], [-4.16, 4.89, 11.75], [0.0, 8.67, 12.41], [2.08, 8.33, 12.55], [2.08, 6.37, 13.37], [0.0, 6.03, 13.51], [0.0, 9.13, 14.47], [2.08, 8.79, 14.61], [2.08, 6.82, 15.43], [0.0, 6.48, 15.57], [0.0, 10.27, 16.25], [-4.16, 4.52, 16.39], [2.08, 7.96, 17.21], [0.0, 7.62, 17.35], [0.0, 10.73, 18.31], [-4.16, 4.98, 18.45], [2.08, 8.42, 19.27], [0.0, 8.08, 19.41], [2.08, 6.45, 20.07], [0.0, 6.11, 20.22], [-4.16, 4.15, 21.08], [0.0, 9.21, 21.21], [2.07, 7.01, 22.1], [0.0, 6.64, 22.24], [-4.16, 4.67, 23.15], [0.0, 9.74, 23.37], [2.08, 8.06, 23.94], [0.0, 7.78, 24.04], [0.0, 5.91, 24.79], [-2.08, 5.7, 24.95], [-4.16, 5.62, 6.76], [-2.08, 5.4, 7.04], [2.07, 3.57, 7.81], [-2.08, 8.7, 7.89], [-4.16, 7.02, 8.44], [-2.08, 6.67, 8.66], [2.08, 4.71, 9.59], [4.15, 4.35, 9.73], [2.08, 2.09, 10.63], [-2.08, 7.19, 10.75], [2.08, 5.23, 11.61], [4.16, 4.89, 11.75], [2.08, 3.26, 12.41], [-2.08, 8.33, 12.55], [-2.08, 6.37, 13.37], [-4.16, 6.03, 13.51], [2.08, 3.72, 14.47], [-2.08, 8.79, 14.61], [-2.08, 6.82, 15.43], [-4.16, 6.48, 15.57], [2.08, 4.86, 16.25], [4.16, 4.52, 16.39], [-2.08, 7.96, 17.21], [2.08, 2.21, 17.35], [2.08, 5.32, 18.31], [4.16, 4.98, 18.45], [-2.08, 8.42, 19.27], [2.08, 2.67, 19.41], [-2.08, 6.45, 20.07], [-4.16, 6.11, 20.22], [4.16, 4.15, 21.08], [2.08, 3.82, 21.2], [-2.07, 7.01, 22.1], [-4.15, 6.64, 22.23], [4.16, 4.67, 23.15], [2.08, 4.33, 23.36], [-2.08, 8.06, 23.94], [2.09, 2.38, 24.02], [-4.15, 5.94, 24.79], [0.0, 0.38, 24.93], [4.15, 5.62, 6.76], [-0.0, 10.81, 7.04], [-2.08, 3.57, 7.81], [-0.0, 3.29, 7.89], [4.15, 7.02, 8.44], [-0.0, 1.27, 8.66], [-2.08, 4.71, 9.59], [-0.0, 4.35, 9.73], [-2.08, 2.09, 10.63], [-0.0, 1.78, 10.75], [-2.08, 5.23, 11.61], [-0.0, 4.89, 11.75], [-2.08, 3.26, 12.41], [0.0, 2.92, 12.55], [0.0, 0.96, 13.37], [4.16, 6.03, 13.51], [-2.08, 3.72, 14.47], [0.0, 3.38, 14.61], [0.0, 1.42, 15.43], [4.16, 6.48, 15.57], [-2.08, 4.86, 16.25], [0.0, 4.52, 16.39], [0.0, 2.56, 17.21], [-2.08, 2.21, 17.35], [-2.08, 5.32, 18.31], [0.0, 4.98, 18.45], [0.0, 3.01, 19.27], [-2.08, 2.67, 19.41], [0.0, 1.05, 20.07], [4.16, 6.11, 20.22], [0.0, 4.15, 21.07], [-2.08, 3.82, 21.2], [0.0, 1.6, 22.1], [4.16, 6.64, 22.23], [0.0, 4.66, 23.14], [-2.08, 4.33, 23.36], [0.0, 2.64, 23.93], [-2.09, 2.38, 24.01], [4.15, 5.94, 24.79], [2.08, 5.71, 24.94], [1.55, 8.77, 49.41], [-3.12, 4.26, 47.83], [1.55, 8.77, 46.25], [-3.12, 4.27, 43.19], [1.55, 8.77, 41.62], [-3.13, 4.27, 40.04], [1.55, 8.77, 36.9], [-3.13, 4.27, 35.32], [1.55, 8.77, 33.75], [-3.11, 4.26, 30.62], [1.54, 8.78, 29.06], [-3.15, 4.26, 27.45], [-3.12, 6.06, 49.41], [-1.56, 6.97, 47.83], [-3.12, 6.06, 46.25], [-1.57, 6.97, 43.19], [-3.13, 6.07, 41.62], [-1.57, 6.97, 40.04], [-3.13, 6.07, 36.9], [-1.57, 6.97, 35.32], [-3.13, 6.07, 33.75], [-1.57, 6.96, 30.63], [-3.12, 6.07, 29.04], [-1.57, 7.0, 27.47], [-1.56, 8.77, 49.41], [-0.0, 9.67, 47.83], [-1.56, 8.77, 46.25], [-0.01, 9.68, 43.19], [-1.57, 8.77, 41.62], [-0.01, 9.67, 40.04], [-1.57, 8.77, 36.9], [-0.01, 9.68, 35.32], [-1.57, 8.77, 33.75], [-0.01, 9.68, 30.64], [-1.57, 8.78, 29.06], [-0.01, 9.66, 27.47], [-0.0, 0.66, 49.41], [1.55, 1.56, 47.83], [-0.0, 0.65, 46.25], [1.55, 1.56, 43.19], [-0.01, 0.66, 41.62], [1.55, 1.56, 40.04], [-0.01, 0.66, 36.9], [1.55, 1.56, 35.32], [-0.01, 0.66, 33.75], [1.55, 1.57, 30.61], [-0.01, 0.65, 29.05], [1.55, 1.54, 27.45], [1.55, 3.36, 49.41], [3.11, 4.26, 47.83], [1.55, 3.36, 46.25], [3.11, 4.27, 43.19], [1.55, 3.36, 41.62], [3.11, 4.27, 40.04], [1.55, 3.36, 36.9], [3.11, 4.27, 35.32], [1.55, 3.37, 33.75], [3.09, 4.26, 30.62], [1.55, 3.36, 29.01], [3.13, 4.26, 27.45], [3.11, 6.06, 49.41], [-1.56, 1.56, 47.83], [3.11, 6.06, 46.25], [-1.57, 1.56, 43.19], [3.11, 6.07, 41.62], [-1.57, 1.56, 40.04], [3.11, 6.07, 36.9], [-1.57, 1.56, 35.32], [3.11, 6.07, 33.75], [-1.57, 1.57, 30.61], [3.1, 6.07, 29.04], [-1.57, 1.54, 27.45], [-1.56, 3.36, 49.41], [-0.0, 4.26, 47.83], [-1.56, 3.36, 46.25], [-0.01, 4.27, 43.19], [-1.57, 3.36, 41.62], [-0.01, 4.27, 40.04], [-1.57, 3.36, 36.9], [-0.01, 4.27, 35.32], [-1.57, 3.37, 33.75], [-0.01, 4.26, 30.59], [-1.57, 3.36, 29.01], [-0.01, 4.28, 27.42], [-0.0, 6.06, 49.41], [1.55, 6.97, 47.83], [-0.0, 6.06, 46.25], [1.55, 6.97, 43.19], [-0.01, 6.07, 41.62], [1.55, 6.97, 40.04], [-0.01, 6.07, 36.9], [1.55, 6.97, 35.32], [-0.01, 6.07, 33.75], [1.55, 6.96, 30.63], [-0.01, 6.07, 29.04], [1.55, 6.99, 27.47]], "largest_force_eV_per_A": 0.025}, "run_times": ["structure search with the learned potential PET-MAD and D3 (216 atoms): 376 s on 16 vCPUs (AMD EPYC).", "r²SCAN+rVV10 potentials and edges of a bulk crystal in our DFT code, 2 runs (6 to 8 atoms): 4 to 7 s each on 16 vCPUs (AMD EPYC).", "HSE06 band edges of a bulk crystal in our DFT code, 2 runs (6 to 8 atoms): 4 to 10 s each on 16 vCPUs (AMD EPYC).", "r²SCAN+rVV10 relaxation of a slab in our DFT code, 3 runs (96 to 216 atoms): 57 to 446 s each on 16 vCPUs (Intel Xeon).", "r²SCAN+rVV10 single point of a slab in our DFT code, 3 runs (96 to 216 atoms): 72 to 803 s each on 16 vCPUs (AMD EPYC, Intel Xeon)."]}